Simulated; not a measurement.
{"formula": "Cm2O2(CO3)", "space_group": "Cmcm", "property": "effective masses", "method": {"name": "r²SCAN without spin–orbit coupling or phonons, as the bare bands' conductivity masses, averaged over each edge's carriers at 300 K", "program": "The DFT code and BoltzTraP2 26.3.1"}, "notes": ["A carrier's mass is the harmonic mean over directions.", "The distance to the next band is the least at one k-point, among the states within 0.1 eV of the edge.", "The masses are averaged over magnetic domains.", "The moments are held in their order, which a real crystal may have lost at 300 K. Another order, even of nearly the same energy, can halve or double a heavy mass.", "In reality an actinide's 5f bands are much changed by spin–orbit coupling and by correlation, which are left out, so the figures for any edge that is made of them are only a rough guide.", "The remaining notes are on the crystal's structure and ground state.", "Nearly all the compounds of Cm from which the hull is built are copies of like elements' compounds, so a missing competing phase is likelier than usual.", "The gap in r²SCAN is typically 20 to 30% too narrow, by our tests.", "With spin–orbit coupling a gap in r²SCAN is usually too narrow, so it needn't be nearer the real one than the gap without.", "r²SCAN can choose the wrong magnetic order, or give one to a crystal that really has none."], "caution": "Some of these results are doubtful; see the notes after them.", "structure": {"cell": {"a": 3.893, "b": 7.035, "c": 15.606}, "sites": [["Cm", "8f", 0, 0.164, 0.0943], ["C", "4c", 0, 0.4298, 0.25], ["O", "4c", 0, 0.2492, 0.25], ["O", "8f", 0, 0.1642, 0.5575], ["O", "8f", 0, 0.4833, 0.6772]], "relaxed_in": "r²SCAN", "starting_structure": "a guess, made by putting other elements into another crystal's structure, with its cell estimated from like compounds, by learned potentials and a fit to DFT's volumes"}, "values": {"electron_mass_mₑ": 1.5, "electron_masses_by_direction_mₑ": {"along b": 1.3, "along a": 1.4, "along c": 2.0}, "electron_density_of_states_mass_mₑ": 1.3, "effective_density_of_conduction_states_at_300_K_per_cm3": 3.9e+19, "distance_to_the_next_conduction_band_of_its_spin_eV": 0.0, "hole_mass_mₑ": 12, "hole_masses_by_direction_mₑ": {"along b": 9.3, "along c": 11, "along a": 16}, "hole_density_of_states_mass_mₑ": 17, "effective_density_of_valence_states_at_300_K_per_cm3": 1.8e+21, "distance_to_the_next_valence_band_of_its_spin_eV": 0.0}, "ground_state": {"method": "r²SCAN", "program": "dft", "energy_above_hull_meV_per_atom": 0, "magnetic_order": "antiferromagnetic"}, "notes_on_the_results": {"notes": ["The magnetic cell is twice as large as the crystal's primitive cell. That folds the bands, so the next band can be the same one, brought from another wavevector.", "The remaining notes are on the crystal's structure and ground state.", "The ground state's band edges weren't searched for again with spin–orbit coupling, so its gap with that may be too wide."], "on_the_method": {"known_error": "We have no test on magnets or on bands as narrow as its holes', whose masses depend strongly on the functional, and whose real carriers often hop as small polarons."}}, "run_times": {"this_property": ["r²SCAN single point with band energies, 9 runs (32 atoms, 96 k-points, spin-polarised): from 26 s (bands at 1 k-point) to 4.0 min (bands at 270 k-points) on 16 vCPUs, summing to 16 min.", "BoltzTraP2, band interpolation and Boltzmann transport (32 atoms, 24 bands, 561 irreducible k-points): 32 s on 4 vCPUs (AMD EPYC).", "Together these used 4.3 vCPU-hours."]}}